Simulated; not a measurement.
{"series": "Adsorption of compounds of Ta on bare wurtzite ZnO(10-10)", "what_changes": "the ligands", "about": "These values are gathered from the members' own records, and the series may have further members that aren't given here. A pair of members is compared in the methods that have both. The methods disagree on it if two put it in opposite orders, each by more than any stated margin, and it's otherwise too close to tell if one is within that margin. Signs are counted likewise. A percentage is null where the mean size is within the margin. Agreement between methods doesn't show that they're right.", "quantities": [{"quantity": "adsorption energy, in eV", "methods_and_checks": ["Plane-wave PAW DFT, with one adsorbate in a periodic slab's cell. A learned potential proposed the poses, r²SCAN+rVV10 relaxed the best, and the other functionals took its lowest structure, which they relaxed again on metals and left as it was elsewhere, so another form may be lower in them. Each value is for the lowest structure found in which the adsorbate stays whole, counted from the clean slab and the free adsorbate, and is negative for binding. A member that reacted in every start, or in effect in its lowest structure, is missing. Reactions weren't searched for and no barrier was calculated, so a member with no remark on a lower product may be only metastable too. Members can also differ in their cell, as each one's coverage shows, and unlike surfaces in their slab's thickness and in how fully they're ended."], "members": [{"member": "TaCl5", "note": "0.7 per nm²; Ta bonded to the surface's O at 1.88 Å, with 1 Zn–O bond of the slab opened; the search also met a lower product of a reaction, at -4.06 eV in r²SCAN+rVV10; its class is unchecked against measurements", "r²SCAN+rVV10": -3.95, "rev-vdW-DF2": -3.37, "RPBE-D3": -3.34, "HSE06-D3": -4.22, "ωB97M-V": -4.2}, {"member": "Ta(NMe2)5", "note": "0.5 per nm²; Ta bonded to the surface's O at 2.12 Å; its class is unchecked against measurements", "r²SCAN+rVV10": -2.52, "rev-vdW-DF2": -1.84, "RPBE-D3": -2.38, "HSE06-D3": -2.41, "ωB97M-V": -2.62}, {"member": "Ta(NtBu)(NEt2)3", "note": "0.5 per nm²; Ta bonded to the surface's O at 2.11 Å; its class is unchecked against measurements", "r²SCAN+rVV10": -3.17, "rev-vdW-DF2": -2.46, "RPBE-D3": -3.09, "HSE06-D3": -3.17, "ωB97M-V": -3.35}], "agreement": {"margin": 0.05, "all methods": {"on_each_member's_sign": {"agree": 3, "disagree": 0}, "on_each_pair's_order": {"agree": 3, "disagree": 0}}, "rev-vdW-DF2 against r²SCAN+rVV10": {"on_each_member's_sign": {"agree": 3, "disagree": 0}, "on_each_pair's_order": {"agree": 3, "disagree": 0}, "mean_difference": 0.657, "mean_absolute_difference_as_percent_of_the_mean_size": 20.4, "mean_absolute_difference_in_changes_between_members_as_percent_of_their_mean_size": 9.1}, "RPBE-D3 against r²SCAN+rVV10": {"on_each_member's_sign": {"agree": 3, "disagree": 0}, "on_each_pair's_order": {"agree": 3, "disagree": 0}, "mean_difference": 0.277, "mean_absolute_difference_as_percent_of_the_mean_size": 8.6, "mean_absolute_difference_in_changes_between_members_as_percent_of_their_mean_size": 37.1}, "HSE06-D3 against r²SCAN+rVV10": {"on_each_member's_sign": {"agree": 3, "disagree": 0}, "on_each_pair's_order": {"agree": 3, "disagree": 0}, "mean_difference": -0.0533, "mean_absolute_difference_as_percent_of_the_mean_size": 3.9, "mean_absolute_difference_in_changes_between_members_as_percent_of_their_mean_size": 26.6}, "ωB97M-V against r²SCAN+rVV10": {"on_each_member's_sign": {"agree": 3, "disagree": 0}, "on_each_pair's_order": {"agree": 3, "disagree": 0}, "mean_difference": -0.177, "mean_absolute_difference_as_percent_of_the_mean_size": 5.5, "mean_absolute_difference_in_changes_between_members_as_percent_of_their_mean_size": 10.5}}}]}